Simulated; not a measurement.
{"formula": "La4CuAl3", "space_group": "P4/mmm", "property": "Bader charges", "method": {"name": "r²SCAN, with Bader's analysis of the density", "program": "our DFT code", "known_error": "In our tests on over 100 crystals, our DFT code's and VASP's mean charges of an element differed by 0.01 e in the median, and by about 0.3 e at most, in perchlorates, where our DFT code's match a calculation with all the electrons."}, "notes": ["A Bader charge is not an oxidation state: in a salt it's usually smaller, and in an alloy it also counts how the atoms share the space.", "Our own script averages the atoms' charges, and gives any maximum of the density on a bond between two like atoms of a non-metal or metalloid to those atoms.", "Electrons between the atoms, as in an electride, count as an atom's unless the density has a maximum there."], "values": {"mean_charges_e": {"La": 1.1, "Cu": -1.11, "Al": -1.1}, "mean_basin_volumes_Å3": {"La": 25.2, "Cu": 24.5, "Al": 29.7}}, "structure": {"cell": {"a": 3.661, "c": 15.995}, "sites": [["La", "2g", 0, 0, 0.1159], ["La", "2g", 0, 0, 0.3713], ["Cu", "1c", 0.5, 0.5, 0], ["Al", "1d", 0.5, 0.5, 0.5], ["Al", "2h", 0.5, 0.5, 0.241]], "relaxed_in": "r²SCAN", "starting_structure": "a guess, made by putting other elements into a known structure and scaling its cell"}, "ground_state": {"method": "r²SCAN", "program": "our DFT code", "energy_above_hull_meV_per_atom": 88, "magnetic_order": "none"}, "run_times": {"this_property": ["Our DFT code, r²SCAN single point with Bader charges (8 atoms, 392 k-points): 39 s on 4 vCPUs (Intel Xeon)."]}}